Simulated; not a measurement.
{"property": "nucleation of a metal on a surface: a small cluster, flat against heaped", "metal": "Mn", "atoms": 2, "substrate": "bare θ-TaN(0001), ending in Ta", "series": ["Mn clusters on bare θ-TaN(0001), ending in Ta, by the number of atoms", "Clusters of 2 atoms on bare θ-TaN(0001), ending in Ta, by the metal", "Clusters of 2 Mn atoms, by the substrate"], "slab": "The slab was cut from the bulk crystal, with 7 atomic layers, and Ta outermost on both sides. The lowest 3 are held at the bulk's places. Its cell has 84 atoms. θ-TaN has the structure of WC, and isn't the usual hexagonal phase, ε. Barrier films are mostly cubic or amorphous.", "method": "Plane-wave PAW DFT, with a dipole correction, a 3×3 k-mesh and 0.15 eV of Gaussian smearing, from which the energies are extrapolated to none. PBEsol (cutoff 510 eV) chose the structures. r²SCAN+rVV10 (510 eV) and RPBE (510 eV) relaxed those again wherever they give a value, with no wider search. All are on r²SCAN+rVV10's lattice. In the DFT code each final energy had a search for lower electronic states with collinear spins, which doesn't try every magnetic order. There is no spin–orbit, zero-point or thermal term, and no vibrations were calculated. The free atom is in each method's lowest state, which needn't be the real atom's.", "search": "The learned potentials PET-MAD-S v1.6.0 and PET-OMat-S v1.0.0 (with D3) and a third one relaxed 350 random, grown and altered starts, and any that split or came within 4.3 Å of its periodic image was dropped. PBEsol at 450 eV on a 2×2 k-mesh shifted off Γ began to relax 8 of their low structures, and went on with 8, of which 5 had the full settings. A potential also chose some of the relaxations' steps, but every structure here ends on DFT's own forces (at most 0.06 eV/Å, or 0.08 in the other relaxed methods). In r²SCAN+rVV10 the lone adatom is a lower one, at another site or spin than the one that is printed, from a separate search for its diffusion in the same cell. The clusters had no such search, so that is left out of the agreement on the binding's sign.", "definitions": "A cluster is heaped if an atom sits on top of others, or stands over 1.2 Å above one and clearly further from the slab, so an upright one counts. Any other is called flat, and can be tilted, puckered or even three-dimensional. Either may be a saddle. One under which a bond of the slab has parted counts apart, as reacted. Reactions, alloying and defects weren't searched for. But for their difference, the energies are of the lower of flat and heaped, and a positive binding is a gain.", "known_errors": "This method missed our own marks against measurements. In r²SCAN+rVV10, dimers' binding on metals had a median error of 47% (0.09 eV; always guessing the measured median gives 34%), too strong in 6 of 14, with the right sign in 10 of 11 changes over 0.1 eV. Lone atoms' binding, nearly all on metals, had a median error of 26% (0.53 eV; always guessing the measured median gives 15%), too strong in 21 of 26, with the right sign in 48 of 62 changes over 0.1 eV. Whether the flat cluster of six is the lower gave the observed wetting in 50 of 59 pairs, and wrongly said 'wets' in 9 and 'does not wet' in 0, while guessing that metals alone are wetted gets 50. No nitride, silica or passivated face was among these. A search of twice the effort from another seed, on 25 random pairs of this sort, ended over 0.1 eV lower for 8 of 129 structures and as much higher for 1 (by at most 1.2 eV, or 11% of that one's binding against free atoms). It found 6 forms that the first hadn't, and missed 3. With a denser mesh (and a metal one layer thicker) or a wider sheet, the binding per atom of 12 clusters of four against free atoms moved by at most 0.09 eV (2%). Heaped less flat moved by at most 0.11 eV (10% of its mean size), but for one case whose new search missed the lowest heap, by 2.0 eV.", "doubts": ["Some of these results are doubtful; see the notes after them."], "energies_eV": {"binding per atom, against lone adatoms": {"PBEsol": 0.19, "r²SCAN+rVV10": -0.3, "RPBE": -0.07}, "binding of the last atom, against a lone adatom": {"PBEsol": 0.39, "r²SCAN+rVV10": -0.6, "RPBE": -0.15}, "binding per atom, against free atoms": {"PBEsol": 3.96, "r²SCAN+rVV10": 3.31, "RPBE": 2.94}}, "agreement_on_the_sign": {"binding per atom, against lone adatoms": "the methods disagree"}, "changes_of_form": ["The methods' values for the flat cluster are of unlike magnetic states, whose atoms' moments sum to 4.7 μB in PBEsol, 8.4 μB in r²SCAN+rVV10 and 6.6 μB in RPBE."], "forms_not_found": {"heaped": "Of the heaped structures that PBEsol followed, 2 became flat."}, "structures_in_PBEsol": {"surface_cell_ang": [[10.15, 0.0], [-5.07, 8.79]], "flat": {"shape": "a line", "raised_atoms": 0, "distances_between_neighbours_ang": [2.15], "each_atom's_nearest_in_the_slab_ang": ["Ta 2.48, Ta 2.64, Ta 2.65", "Ta 2.44, Ta 2.66, Ta 2.66"], "heights_over_the_clean_slab's_highest_atom_but_H_ang": [1.94, 1.95], "largest_move_of_a_slab_atom_but_H_ang": 0.04, "bader_charge_e": -0.54, "atoms'_Hirshfeld_moments_muB": [2.5, 2.2], "moment_of_the_cell_muB": 4.0, "work_function_eV": 4.35, "binding_within_the_cluster_lifted_off_and_frozen_eV": 0.47, "binding_of_that_frozen_cluster_to_the_slab_eV": 7.44, "distance_to_its_periodic_image_ang": 8.0, "atoms_from_its_middle_ang": ["Mn 0.54 0.93 -0.01", "Mn -0.54 -0.93 0.01"], "nearest_slab_atoms_ang": ["Ta -1.26 -2.18 -1.96", "Ta 1.30 2.25 -1.97", "Ta 1.28 -0.74 -1.92", "Ta -1.28 0.74 -1.92"]}}, "lone_adatom": {"binding_against_the_free_atom_eV": {"PBEsol": 3.76, "r²SCAN+rVV10": 3.61, "RPBE": 3.02}, "in_PBEsol": {"each_atom's_nearest_in_the_slab_ang": ["Ta 2.65, Ta 2.66, Ta 2.69"], "heights_over_the_clean_slab's_highest_atom_but_H_ang": [2.05], "largest_move_of_a_slab_atom_but_H_ang": 0.02, "bader_charge_e": -0.05, "atoms'_Hirshfeld_moments_muB": [3.8], "moment_of_the_cell_muB": 3.0, "work_function_eV": 4.4}}, "free_atom's_unpaired_electrons": {"PBEsol": 5.0, "r²SCAN+rVV10": 5.0, "RPBE": 5.0}, "clean_slab_in_PBEsol": {"work_function_eV": 5.13}, "notes_on_the_results": {"doubts": ["The program questioned the state or energy of the lone adatom in r²SCAN+rVV10 (unconfirmed_state) and the clean slab in r²SCAN+rVV10 (lower_energy_magnetic_state, unconfirmed_state).", "The clean slab is magnetic in r²SCAN+rVV10, which may be an artefact, and the energies there include whatever of that magnetism the metal quenches."]}, "run_times": ["relaxations with a learned potential, and not DFT, 5 runs (85 to 86 atoms): 1 to 10 s each on one shared H100.", "search for a cluster's structures on the learned potential PET-MAD-S v1.6.0, 2 runs (85 to 86 atoms): 269 to 592 s each on 8 vCPUs (AMD EPYC).", "search for a cluster's structures on the learned potential PET-OMat-S v1.0.0, 2 runs (85 to 86 atoms): 91 to 193 s each on 8 vCPUs (AMD EPYC, Intel Xeon).", "PBEsol points of a first look at a cluster, in the DFT code, 5 runs (85 to 86 atoms): 218 to 508 s each on 8 vCPUs (AMD EPYC, AMD EPYC 9755, Intel Xeon).", "PBEsol points of a first look at a cluster (first steps chosen on PET-MAD-S v1.6.0, corrected to them), in the DFT code, 2 runs (85 to 86 atoms): 490 to 798 s each on 8 vCPUs (AMD EPYC 9755).", "PBEsol points of a first look at a cluster (first steps chosen on PET-OMat-S v1.0.0, corrected to them), in the DFT code, 7 runs (85 to 86 atoms): 283 to 744 s each on 8 vCPUs (AMD EPYC, AMD EPYC 9755, Intel Xeon).", "PBEsol points that relax a cluster (first steps chosen on PET-MAD-S v1.6.0, corrected to them), in the DFT code (86 atoms): 608 s on 8 vCPUs (AMD EPYC).", "PBEsol points that relax a cluster, in the DFT code, 3 runs (86 atoms): 332 to 393 s each on 8 vCPUs (AMD EPYC, Intel Xeon).", "PBEsol points that relax a cluster (first steps chosen on PET-OMat-S v1.0.0, corrected to them), in the DFT code, 3 runs (85 to 86 atoms): 163 to 2,211 s each on 8 vCPUs (AMD EPYC, Intel Xeon).", "PBEsol points that relax a cluster, with the search for lower states (first steps chosen on PET-OMat-S v1.0.0, corrected to them), in the DFT code, 3 runs (85 to 86 atoms): 1,380 to 6,297 s each on 16 vCPUs (AMD EPYC, Intel Xeon).", "PBEsol points that relax a cluster, with the search for lower states, in the DFT code, 4 runs (85 to 86 atoms): 688 to 1,339 s each on 16 vCPUs (AMD EPYC, Intel Xeon).", "PBEsol points that relax a cluster, with the search for lower states (first steps chosen on PET-MAD-S v1.6.0, corrected to them), in the DFT code (86 atoms): 846 s on 16 vCPUs (AMD EPYC).", "r²SCAN+rVV10 points that relax a cluster, with the search for lower states (first steps chosen on PET-OMat-S v1.0.0, corrected to them), in the DFT code, 2 runs (85 to 86 atoms): 3,458 to 7,515 s each on 16 vCPUs (AMD EPYC, AMD EPYC 9755).", "RPBE points that relax a cluster, with the search for lower states (first steps chosen on PET-OMat-S v1.0.0, corrected to them), in the DFT code, 2 runs (85 to 86 atoms): 1,327 to 1,497 s each on 16 vCPUs (AMD EPYC).", "PBEsol single points of a cluster lifted off its slab, with the search for lower states, in the DFT code (2 atoms): 31 s on 8 vCPUs (AMD EPYC 9755).", "r²SCAN+rVV10 relaxation of a clean slab (84 atoms): 3,767 s on 16 vCPUs (AMD EPYC).", "PBEsol relaxation of a clean slab, 2 runs (84 atoms): 87 to 429 s each on 16 vCPUs (AMD EPYC).", "test of whether clusters break a slab's bonds, on the learned potential PET-MAD-S v1.6.0 (88 atoms): 231 s on 4 vCPUs (Intel Xeon).", "test of whether clusters break a slab's bonds, on the learned potential PET-OMat-S v1.0.0 (88 atoms): 114 s on 4 vCPUs (Intel Xeon).", "drawing of a cluster's random starts, 14 runs (85 to 90 atoms): 2 to 6 s each on 4 vCPUs (AMD EPYC, Intel Xeon).", "RPBE relaxation of a clean slab, 2 runs (84 atoms): 118 to 482 s each on 16 vCPUs (AMD EPYC).", "PBEsol single point of a clean slab, with the search for lower states, in the DFT code (84 atoms): 392 s on 16 vCPUs (AMD EPYC).", "PBEsol states of a free atom in the DFT code (1 atoms): 24 s on 8 vCPUs (Intel Xeon).", "r²SCAN+rVV10 single point of a clean slab, with the search for lower states, in the DFT code (84 atoms): 2,877 s on 16 vCPUs (AMD EPYC).", "r²SCAN+rVV10 states of a free atom in the DFT code (1 atoms): 39 s on 8 vCPUs (AMD EPYC).", "RPBE single point of a clean slab, with the search for lower states, in the DFT code (84 atoms): 492 s on 16 vCPUs (AMD EPYC).", "RPBE states of a free atom in the DFT code (1 atoms): 37 s on 8 vCPUs (Intel Xeon)."]}